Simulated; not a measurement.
{"title": "Ordered monolayers of R–COOH (R = 11-aminoundecyl) on bare Au(111)", "method": "Plane-wave PAW DFT in VASP 6.6.1, at 0 K with no vibrations. rev-vdW-DF2 relaxed the structures, and r²SCAN+rVV10, optB88-vdW and BEEF-vdW are single points on those. The three vdW-DFs use VASP's recommended PAW datasets at 500 eV, and r²SCAN+rVV10 harder ones at 600 eV. The single points have real-space projectors, a dipole correction and on a metal a finer mesh of k-points than the relaxations. Smearing is Gaussian, of 0.15 eV on a metal and otherwise 0.03, and energies are extrapolated to none. At each density, rigid molecules with extended chains were packed from random starts, the learned potential PET-MAD-S with D3 relaxed and varied the best of those, and DFT relaxed the lowest few. The free molecule is the lowest of up to four conformers, with its chain extended.", "known_errors": "This kind of calculation missed our marks against measured monolayers, each of which was compared at its measured density, or else at the one with the lowest energy per molecule. For 33 layers the change of work function was off by 0.5 to 0.6 eV (69 to 87%, by the functional), mostly too negative, which is about as poor as guessing one value. Only 8 of those were measured from a clean face, and there rev-vdW-DF2 was off by 0.4 eV (56%). The tilts of 22 were off by 23° (109%), mostly too large. The thicknesses of 13 were off by 18%, and the densities of 18 by 19%, both mostly too small. The energies are unchecked. A second, harder search of 55 random layers found a packing over 0.1 eV lower for 3 of them, by up to 0.3 eV (16%). It moved their changes of work function, which depend strongly on the packing, by about 0.14 eV (12%) on average, and by up to 1.6 eV. Finer k-points moved 16 layers' energies by at most 0.02 eV (0.3% on average). The layer is a perfect crystal with at most three molecules in its cell, on a flat face. So small a cell can space the heads unevenly, which overstates a layer's crowding. A real layer has disordered chains, domains and pinholes, and may rebuild the face, as thiolates do on Cu, Ag and Au by binding adatoms. The search started from the stated form of the head, with acidic protons free to move, so another form may be lower. No barrier to forming the layer, or to its falling apart, was calculated. The energies leave out the entropy that a gas loses on binding, and any solvent, so they don't by themselves say which density forms. ", "face": {"name": "bare Au(111)", "made": "The slab was cut from the bulk crystal, with 4 atomic layers. The lowest 2 are held at the bulk's places. It keeps the lattice constants of r²SCAN+rVV10, and was relaxed again in each layer's own cell.", "caveat": "The slab lacks the real face's herringbone reconstruction."}, "molecule": {"formula": "C₁₂H₂₅NO₂", "smiles": "OC(=O)CCCCCCCCCCCN", "R": "11-aminoundecyl"}, "equation": "R–COOH → RCOO* + ½ H₂", "notation": "* marks what is on the face, and a negative energy is downhill from the clean face and the gas. A tilt is from the face's normal, and the thickness runs from the clean face's highest atom to each molecule's highest, both other than H, and is averaged over the cell's molecules. The change of work function is that of the vacuum level over the face, against that under the slab.", "layers": [{"molecules_per_nm²": 5.49, "area_per_molecule_Å²": 18.2, "molecules_in_the_cell": 2, "k_points": "6×9", "energy_of_the_equation_per_molecule_eV": {"rev-vdW-DF2": -0.8, "r²SCAN+rVV10": -0.95, "optB88-vdW": -1.3, "BEEF-vdW": -0.02}, "energy_per_area_in_rev-vdW-DF2_eV_per_nm²": -4.4, "change_of_work_function_eV": {"rev-vdW-DF2": -1.52, "r²SCAN+rVV10": -1.37, "optB88-vdW": -1.45, "BEEF-vdW": -1.22}, "work_function_of_the_clean_slab_eV": {"rev-vdW-DF2": 5.47, "r²SCAN+rVV10": 5.28, "optB88-vdW": 5.49, "BEEF-vdW": 5.37}, "tilt_of_each_tail_degrees": [29, 29], "thickness_Å": 16.0, "gauche_bonds_within_the_cell's_tails": 0, "each_molecule's_bonds_to_the_face_Å": ["O–Au 2.19, O–Au 2.22", "O–Au 2.23, O–Au 2.26"], "packings_relaxed_with_the_potential": 80, "DFT's_other_packings_above_it_eV_per_molecule": [0.04, 0.07]}, {"molecules_per_nm²": 4.58, "area_per_molecule_Å²": 21.8, "molecules_in_the_cell": 1, "k_points": "9×9", "energy_of_the_equation_per_molecule_eV": {"rev-vdW-DF2": -0.69, "r²SCAN+rVV10": -0.78, "optB88-vdW": -1.18, "BEEF-vdW": -0.26}, "energy_per_area_in_rev-vdW-DF2_eV_per_nm²": -3.2, "change_of_work_function_eV": {"rev-vdW-DF2": -0.88, "r²SCAN+rVV10": -0.73, "optB88-vdW": -0.81, "BEEF-vdW": -0.59}, "work_function_of_the_clean_slab_eV": {"rev-vdW-DF2": 5.44, "r²SCAN+rVV10": 5.25, "optB88-vdW": 5.46, "BEEF-vdW": 5.34}, "tilt_of_each_tail_degrees": [38], "thickness_Å": 14.9, "gauche_bonds_within_the_cell's_tails": 0, "each_molecule's_bonds_to_the_face_Å": ["O–Au 2.21, O–Au 2.27"], "packings_relaxed_with_the_potential": 65, "DFT's_other_packings_above_it_eV_per_molecule": [0.01, 0.03]}, {"molecules_per_nm²": 3.92, "area_per_molecule_Å²": 25.5, "molecules_in_the_cell": 2, "k_points": "6×6", "energy_of_the_equation_per_molecule_eV": {"rev-vdW-DF2": -0.7, "r²SCAN+rVV10": -0.83, "optB88-vdW": -1.16, "BEEF-vdW": -0.05}, "energy_per_area_in_rev-vdW-DF2_eV_per_nm²": -2.7, "change_of_work_function_eV": {"rev-vdW-DF2": -0.42, "r²SCAN+rVV10": -0.3, "optB88-vdW": -0.35, "BEEF-vdW": -0.18}, "work_function_of_the_clean_slab_eV": {"rev-vdW-DF2": 5.49, "r²SCAN+rVV10": 5.3, "optB88-vdW": 5.5, "BEEF-vdW": 5.39}, "tilt_of_each_tail_degrees": [50, 50], "thickness_Å": 12.6, "gauche_bonds_within_the_cell's_tails": 0, "each_molecule's_bonds_to_the_face_Å": ["O–Au 2.18, O–Au 2.28", "O–Au 2.24, O–Au 2.28"], "packings_relaxed_with_the_potential": 80, "DFT's_other_packings_above_it_eV_per_molecule": [0.04, 0.11]}], "between_the_densities": {"molecules_per_nm²_with_the_lowest_energy_per_molecule": {"rev-vdW-DF2": 5.49, "r²SCAN+rVV10": 5.49, "optB88-vdW": 5.49, "BEEF-vdW": 4.58}, "one_density_is_within_0.05_eV_of_the_lowest_in_every_method": false, "energy_of_each_added_molecule_eV": {"from 3.92 to 4.58 per nm²": {"rev-vdW-DF2": -0.6, "r²SCAN+rVV10": -0.5, "optB88-vdW": -1.3, "BEEF-vdW": -1.6}, "from 4.58 to 5.49 per nm²": {"rev-vdW-DF2": -1.3, "r²SCAN+rVV10": -1.8, "optB88-vdW": -1.9, "BEEF-vdW": 1.2}}, "note": "An added molecule's energy is a small difference between two layers, which magnifies their errors several times."}, "structure_of_one_layer": {"molecules_per_nm²": 4.58, "cell_Å": [[-0.0, 5.022, 0.0], [-4.349, -2.511, 0.0], [0.0, 0.0, 42.0]], "atoms_Å": ["Au -2.90 1.67 1.00 held", "Au -1.45 0.84 3.37 held", "Au -0.01 -0.01 5.74", "Au -2.92 1.72 8.13", "Au -1.45 -0.84 1.00 held", "Au 0.00 3.35 3.37 held", "Au -2.87 0.01 5.77", "Au -1.46 -0.79 8.19", "Au 0.00 1.67 1.00 held", "Au -2.90 -1.67 3.37 held", "Au -1.48 2.53 5.77", "Au -0.01 1.70 8.08", "O -5.46 1.53 10.42", "C -4.29 1.42 10.91", "O -3.17 1.57 10.32", "C -4.20 0.99 12.38", "C -2.87 1.35 13.04", "C -2.74 0.77 14.45", "C -1.41 1.14 15.11", "C -1.20 0.51 16.49", "C 0.12 0.90 17.14", "C 0.35 0.25 18.50", "C 1.68 0.66 19.15", "C 1.92 -0.00 20.50", "C 3.24 0.42 21.14", "C 3.50 -0.24 22.49", "N 4.76 0.26 23.07", "H -4.33 -0.11 12.36", "H -5.07 1.40 12.92", "H -2.05 0.99 12.40", "H -2.77 2.45 13.08", "H -3.58 1.10 15.09", "H -2.82 -0.34 14.40", "H -0.57 0.85 14.45", "H -1.35 2.25 15.20", "H -2.04 0.79 17.15", "H -1.25 -0.60 16.39", "H 0.16 2.00 17.24", "H 0.96 0.63 16.46", "H -0.48 0.52 19.18", "H 0.32 -0.85 18.40", "H 2.51 0.40 18.46", "H 1.71 1.76 19.26", "H 1.08 0.23 21.19", "H 1.91 -1.10 20.38", "H 3.27 1.52 21.27", "H 4.07 0.18 20.45", "H 2.68 0.01 23.19", "H 3.48 -1.34 22.37", "H 4.93 -0.17 23.98", "H 5.55 0.01 22.47"]}, "run_times": ["rev-vdW-DF2 relaxation of a molecule in VASP, with the learned potential PET-MAD-S choosing the steps, 4 runs (40 atoms): 413 to 710 s each on 32 vCPUs (AMD EPYC).", "single points of a molecule in VASP, in rev-vdW-DF2, optB88-vdW, BEEF-vdW (40 atoms): 403 s on 32 vCPUs (AMD EPYC).", "single points of a molecule in VASP, in r²SCAN+rVV10 (40 atoms): 437 s on 32 vCPUs (AMD EPYC).", "rev-vdW-DF2 relaxation of a molecule in VASP, with the learned potential PET-MAD-S choosing the steps (2 atoms): 160 s on 8 vCPUs (AMD EPYC).", "single points of a molecule in VASP, in rev-vdW-DF2, optB88-vdW, BEEF-vdW (2 atoms): 206 s on 8 vCPUs (AMD EPYC).", "single points of a molecule in VASP, in r²SCAN+rVV10 (2 atoms): 183 s on 8 vCPUs (AMD EPYC).", "search over packings with the learned potential PET-MAD-S and D3, 2 runs (98 to 106 atoms): 426 to 507 s each on 32 vCPUs (AMD EPYC, Intel Xeon).", "rev-vdW-DF2 relaxation in VASP, with the learned potential PET-MAD-S choosing the steps, 9 runs (51 to 106 atoms): 695 to 4,701 s each on 32 vCPUs (AMD EPYC, Intel Xeon).", "rev-vdW-DF2 relaxation in VASP, with the learned potential PET-MAD-S choosing the steps, 7 runs (12 to 28 atoms): 354 to 1,769 s each on 16 vCPUs (AMD EPYC, Intel Xeon).", "single points in VASP, in rev-vdW-DF2, optB88-vdW, BEEF-vdW, 4 runs (51 to 106 atoms): 941 to 6,150 s each on 32 vCPUs (AMD EPYC, Intel Xeon).", "single points in VASP, in r²SCAN+rVV10, 6 runs (12 to 106 atoms): 1,456 to 8,194 s each on 32 vCPUs (AMD EPYC, Intel Xeon).", "single points in VASP, in rev-vdW-DF2, with spin, 3 runs (51 to 106 atoms): 562 to 1,046 s each on 32 vCPUs (AMD EPYC, Intel Xeon).", "single points in VASP, in rev-vdW-DF2, optB88-vdW, BEEF-vdW, 4 runs (12 to 28 atoms): 998 to 2,439 s each on 16 vCPUs (AMD EPYC, Intel Xeon).", "search over packings with the learned potential PET-MAD-S and D3 (51 atoms): 290 s on 16 vCPUs (AMD EPYC)."]}